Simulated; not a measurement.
{"reaction": "Mo(EtCp)2 + HI → MoH(EtCp)2I", "what": "Oxidative addition in the gas: the metal inserts into the I–H bond of HI.", "abbreviations": {"EtCp": "ethylcyclopentadienyl, C7H9"}, "about": "One reaction of two uncharged molecules in the gas. The first is a precursor for atomic layer or chemical vapour deposition, a fragment of one or the product of its earlier exchanges, and the other a co-reactant, etchant, by-product or radical that it may meet. Such reactions run where doses overlap, and are only analogues of those on a surface. The reaction was listed by rule, so the same pair may react faster in another way, and its molecules may never have been made. Each is taken as a monomer, though some, such as BH3 and many of Al's, dimerise. Formulas show which atoms are joined, and no multiple bonds.", "method": {"program": "PySCF 2.15.1, in Gaussian basis sets with density fitting. Elements beyond Kr have scalar-relativistic core potentials, and lighter ones no relativity.", "search": "The learned potential OrbMol-v2 searched each molecule's shapes, conformers and spins. It sought the path from random guesses with the bonds half made, and by drawing the free molecules together, and followed each saddle down on both sides. Isomers of one complex are taken to interconvert freely.", "structures": "The lowest few forms of each molecule and the lowest path's saddles were relaxed in ωB97X-D3(BJ), in def2-TZVP with def2-SVP on C and H. So were that path's intermediates, and the reactants' complex and the deepest one where the potential binds them by over 34 kJ/mol, in one whole spin. That functional also gave the harmonic vibrations (by finite differences), the dipoles, the Mayer bond orders and the Hirshfeld charges, whose free atoms are spherical, spin-restricted Hartree–Fock ones.", "energies": "Single points on those structures in def2-TZVPD, with no counterpoise correction. ωB97M-V is the main method, and each molecule has the spin that is lowest in it. Open shells are unrestricted, and so is a singlet saddle, pair's complex or molecule with a partly filled d shell, where ωB97X-D3(BJ) finds that lower. Those states were tested for stability only in that functional, from which the others start. The d⁰ molecules of Cr, Ru and Os were tested too, unless a doubt says otherwise, but are taken as open shells only where all four functionals prefer that by 8 kJ/mol or more, since exact exchange favours it. Other singlet molecules are restricted and untested. r²SCAN has no exact exchange, and usually puts barriers too low. Spin–orbit coupling is left out, but for the levels of free O, OH and halogen atoms, which are from separate first-order PBE0 runs in our DFT code.", "thermal_terms": "Ideal gases at 1 bar, of rigid rotors with unscaled harmonic vibrations, each in one conformer. The entropy of modes under about 100 cm⁻¹ is damped by Grimme's formula. All the methods share these terms."}, "known_errors": ["Against measurements on small molecules, ωB97M-V missed three of our five marks. Its reaction enthalpies are off by 7 kJ/mol on average (8%) in 27 cases with no transition metal, which passed, and by 20 (24%) in 14 with one, which missed. Its 16 rates of abstraction are off threefold on average, which passed. Its 12 other rates are off twentyfold, and their changes between like cases by 106%, which missed. The worst are its only two of transition metals: Ti(NMe2)4 with NH3 is ten million times too slow, for no known reason, and Fe(CO)4 with H2, which changes spin, 20,000 times too fast. Its 20 activation energies are off by 7 kJ/mol (42%), which missed. In that order CCSD(T), which lacks that Ti case, is off by 6%, 16%, elevenfold, eightfold and 21%. Four more cases have no calculated rate. Nearly all the rates are of silanes and germanes, and none is of Mo, W, Ru, Rh or Ir, nor of an exchange between centres, a silylation, an addition to an oxo or a transfer of O.", "In 47 random cases with a rate, most of them small, a separate search from other random starts gave one over ten times higher in 1 (2%), by 300,000 times, and over ten times lower in 2.", "DFT refines only the potential's lowest saddle for a stage, unless that fails. "], "molecules": {"Mo(EtCp)2": {"spin": "triplet", "other_spins_over_it_kJ_mol": {"singlet, as one determinant that mixes spins (⟨S²⟩ is 0.99 in ωB97M-V), so the pure spin's gap can be twice this": {"ωB97M-V": 29.4, "PW6B95-D3(BJ)": 28.2, "PBE0-D3(BJ)": 30.3, "r²SCAN-D4": 33.1}}, "charges_e": ["Mo +0.36"], "dipole_D": 1.06, "symmetry_number": 2}, "HI": {"spin": "singlet", "reacting_bonds": ["I–H 1.61 Å, order 0.99"], "charges_e": ["I -0.06"], "dipole_D": 0.51, "symmetry_number": 1}, "MoH(EtCp)2I": {"spin": "singlet", "reacting_bonds": ["Mo–I 2.78 Å, order 0.86", "Mo–H 1.65 Å, order 0.83"], "charges_e": ["Mo +0.39"], "dipole_D": 5.47, "symmetry_number": 1}}, "the_parted_bond_in_the_product": "I–H 2.90 Å, order 0.00", "reaction_enthalpy_at_298_K_kJ_mol": {"ωB97M-V": -187.0, "PW6B95-D3(BJ)": -203.2, "PBE0-D3(BJ)": -196.3, "r²SCAN-D4": -197.3, "range": "16.2 kJ/mol, 8% of their mean size", "signs": "agree"}, "of_which_zero_point_kJ_mol": 19.8, "reaction_entropy_at_298_K_J_mol_K": -174.7, "ωB97M-V_reaction_free_energy_at_1_bar_kJ_mol": {"100 °C": -121.7, "200 °C": -103.9, "300 °C": -86.0, "400 °C": -68.3}, "paths": [{"whole_spin": "singlet", "tries": 88, "path": "The lowest found, which DFT didn't confirm whole, so it has no rate. A lower one may exist.", "stages": [{"no_saddle_in_DFT": "On the potential the free reactants can fall together into the product with no barrier. ωB97X-D3(BJ) single points at 21 places on that approach, from +32 to -226 kJ/mol over those molecules in their lowest spins, rise by 22 kJ/mol, so there may be a barrier of up to about that, but a search from their top found no saddle of this reaction."}]}, {"whole_spin": "triplet", "tries": 276, "path": "None was found, which doesn't show that the reaction is slow."}], "run_times": ["search over shapes, conformers and spins, with the learned potential OrbMol-v2, 2 runs (33 to 35 atoms): 263 to 288 s each on 16 vCPUs (Intel Xeon).", "ωB97X-D3(BJ) relaxations and vibrations, and single points in four functionals, in PySCF, 2 runs (33 to 35 atoms): 12,511 to 17,910 s each on 16 vCPUs (AMD EPYC, Intel Xeon).", "search over shapes, conformers and spins, with the learned potential OrbMol-v2 (2 atoms): 7 s on 4 vCPUs (Intel Xeon).", "ωB97X-D3(BJ) relaxations and vibrations, and single points in four functionals, in PySCF (2 atoms): 11 s on 4 vCPUs (AMD EPYC).", "search for a reaction's path, with the learned potential OrbMol-v2, 3 runs (35 atoms): 1,719 to 5,083 s each on 16 vCPUs (AMD EPYC, Intel Xeon).", "ωB97X-D3(BJ) single points along a path, and a saddle search from its top, in PySCF (35 atoms): 28,802 s on 16 vCPUs (AMD EPYC)."]}